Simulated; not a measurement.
{"material": "P-4m2 InGaP₂(100) [zincblende (110)] on I4/mmm Li₂CN₂(101)", "family": "junctions of semiconductors and insulators", "design": {"substrate": "Li2CN2", "film": "InGaP2", "fit": 1}, "method": "One abrupt interface between two stoichiometric slabs in vacuum, at 0 K, with the film strained to the substrate. Indices are on the axes of each space group's standard setting. Each crystal was relaxed beforehand in r²SCAN+rVV10 in VASP. The learned potential PET-MAD ranked its faces and endings, and with D3 chose the arrangement, and but for magnetic metals and some other magnets set the film's thinning and inner displacements and each slab's far face, which DFT holds as they are. r²SCAN+rVV10 in our DFT code (PAW, 480 eV, dipole correction) relaxed up to 6 Å on each side of the interface, and the same atoms of each slab alone, for up to three pairs of endings. The values are those of the pair with the highest work of separation less the cost of its two cuts, which is the potential's less what the bare slabs gain in DFT. Band edges are those of the unstrained bulk crystals in HSE06, plus any spin–orbit shift from r²SCAN in VASP, lined up by the atoms' potentials in each slab's middle, and followed to the interface along any field there.", "check_against_measurements": {"summary": "The valence offsets were compared with published measurements on 103 pairs, whatever face was measured, and the conduction offsets on 40, many of them derived from measured gaps. They were 0.91 and 0.93 eV off (root mean square). Half of the valence offsets were within 0.38 eV, but 19 missed by over 1 eV, and the worst by 3.9 eV. Sorted afterwards, those with a face that is said to be made neutral by a partly filled plane, or with a warning of a field, did no better than predicting no change, and those with a gap of over 6 eV were about 1.2 eV off. The work and the dipole are unchecked. About a fifth of the library was added after this comparison: most of its magnets, ordered alloys and semimetals, every crystal of over 24 atoms, and those with Pr, Nd or a noble gas.", "properties": {"valence offset": {"bar": "missed, with a mean error in a change of 0.92 eV, against a bar of 0.35 and 1.76 for predicting no change", "least_change_taken_as_resolved": "0.95 eV"}, "conduction offset": {"bar": "missed, with a mean error in a change of 0.70 eV, against a bar of 0.35 and 1.42 for predicting no change", "least_change_taken_as_resolved": "0.95 eV"}}}, "known_limit": "Our DFT code often warns that a k-mesh, which is shifted off Γ, lacks the crystal's symmetry. For 107 bulk crystals with that warning, the HSE06 gaps were within 0.1 eV of VASP's. Its effect on the slabs is untested.", "warnings": ["Under this face, InGaP₂'s ordered cell has planes with unlike shares of In and Ga, where a random alloy's are alike. So its bare levels and the values belong to this ordering and ending, and needn't be the alloy's.", "InGaP₂ is a small ordered cell, which stands for a crystal whose mixed atoms are usually disordered. Its gap and band edges may differ from a random one's by a few tenths of an eV.", "Nothing tests how far the two crystals would react in time, or whether this interface could be grown. Other faces, endings or oxygen contents can give very different values."], "substrate": {"formula": "Li2CN2", "space_group": "I4/mmm", "lattice_lengths_A": [3.635, 3.635, 8.727], "face": "(101)", "cells_in_the_ending": 1, "outer_planes_before_relaxing": "Li, N at 0.4 Å, C at 0.8 Å, N at 1.3 Å", "on_the_relaxed_bare_face": "each element's outermost atom lies at a depth of 0.0 Å for Li, 0.3 Å for N and 0.7 Å for C", "hse06_gap_eV": 4.92, "r2scan_rvv10_gap_without_spin_orbit_coupling_eV": 3.94, "spin_orbit_coupling_included": false, "bare_ionisation_energy_eV": 5.17, "bare_electron_affinity_eV": 0.25}, "film": {"formula": "InGaP2", "space_group": "P-4m2", "lattice_lengths_A": [3.985, 3.985, 5.709], "face": "(100)", "cells_in_the_ending": 1, "outer_planes_before_relaxing": "InP, GaP at 2.0 Å", "on_the_relaxed_bare_face": "each element's outermost atom lies at a depth of 0.0 Å for P, 0.6 Å for In and 2.1 Å for Ga", "note": "The lattice lengths are the unstrained crystal's, and the bare levels the strained film's.", "hse06_gap_eV": 1.78, "r2scan_rvv10_gap_without_spin_orbit_coupling_eV": 1.39, "spin_orbit_coupling_included": true, "bare_ionisation_energy_eV": 5.43, "bare_electron_affinity_eV": 3.65}, "fit": "3 cells of InGaP₂(100) on 4 of Li₂CN₂(101), with [011] along [010], in 68.7 Å² and 192 atoms; the film is strained by +4.5% and −3.6% in the plane and −0.2% along its normal", "values": {"valence_offset_eV": 1.2, "conduction_offset_eV": -1.94, "work_of_separation_J_per_m2": 0.41, "shortest_distance_across_A": 2.39, "interface_dipole_eV": 1.46, "alignment": "straddling (type I), with the lower conduction edge in InGaP₂ and the higher valence edge in InGaP₂"}, "standard_errors": {}, "definitions": {"valence_offset_eV": "The film's valence edge less the substrate's.", "conduction_offset_eV": "The film's conduction edge less the substrate's.", "work_of_separation_J_per_m2": "The energy to part the interface into two relaxed slabs, with the film still strained.", "shortest_distance_across_A": "The shortest distance between an atom of the substrate and one of the film.", "interface_dipole_eV": "How far joining raises the film's levels against the substrate's, from where a common vacuum level puts them."}, "search": ["the learned potential PET-MAD, with D3's dispersion, relaxed 32 placings of 2 pairs of endings, and has a work of separation of 0.41 J/m² for this one", "Li₂CN₂ ends, before relaxing and in one cell of its face, in Li, N at 0.4 Å, C at 0.8 Å, N at 1.3 Å", "InGaP₂ ends, before relaxing and in one cell of its face, in InP, GaP at 2.0 Å", "InGaP₂'s indices are on its ordered cell's axes, and its (100) is the (110) face of its parent zincblende"], "other_endings": ["in the same DFT with InGaP₂ ending in GaP, InP at 2.0 Å, which ranks 0.07 J/m² behind: valence offset +0.90 eV, conduction offset −2.24 eV, dipole +1.48 eV and work of separation 0.34 J/m², with a bare ionisation energy of 5.76 eV for InGaP₂ and Ga–N nearest across (its joined cell's furthest atom, of N, moved 1.11 Å)"], "bonding": "shortest distance across 2.39 Å (In–N, the film's atom first); contacts within 1.17 times their covalent radii and 0.7 Å of both atoms' shortest: In–N 2.9 per nm² at 2.39–2.43 Å, P–Li 4.4 per nm² at 2.46–2.72 Å, In–Li 1.5 per nm² at 3.12 Å", "structure": {"cell_A": [[-7.27, 0.0, 0.0], [0.0, -9.454, 0.0], [0.0, 0.0, 56.0]], "symbols": "Li N C N Li Li N C N Li Li N C N Li Li N C N Li Li N C N Li Li N C N Li Li N C N Li Li N C N Li Li N C N Li Li N C N Li Li N C N Li Li N C N Li Li N C N Li Li N C N Li Li N C N Li Li N C N Li Li N C N Li Li N C N Li Li N C N Li Li N C N Li Li N C N Li Li N C N Li Li N C N Li Li N C N Li Ga P In P Ga P In P Ga P In P Ga P In P Ga P In P Ga P In P Ga P In P Ga P In P Ga P In P Ga P In P Ga P In P Ga P In P Ga P In P Ga P In P Ga P In P Ga P In P Ga P In P Ga P In P", "substrate_atoms": 120, "positions_from_the_learned_potential_A": [[-3.64, -0.45, 6.66], [-1.81, -1.2, 6.95], [-1.82, -2.35, 7.38], [-1.82, -3.5, 7.81], [-3.63, -4.33, 8.21], [-1.82, -3.59, 9.88], [-3.64, -4.46, 10.27], [-1.82, -0.86, 10.73], [-1.82, -2.0, 11.19], [-3.64, -2.88, 11.55], [-1.82, -2.18, 13.23], [-3.64, -3.06, 13.6], [-3.64, -4.19, 14.07], [-1.82, -0.6, 14.54], [-3.64, -1.48, 14.91], [-1.82, -0.78, 16.59], [-3.64, -1.66, 16.95], [-3.64, -2.8, 17.43], [-3.64, -3.93, 17.9], [-3.64, -0.08, 18.27], [-3.64, -4.11, 19.94], [-3.64, -0.21, 20.33], [-3.66, -1.37, 20.73], [-3.68, -2.52, 21.13], [-1.84, -3.35, 21.56], [-3.66, -2.57, 23.13], [-1.91, -3.37, 23.61], [-5.44, -4.44, 24.4], [-3.65, -0.88, 24.1], [-2.08, -1.84, 24.87], [-1.82, -5.18, 6.66], [-7.27, -5.93, 6.95], [-7.27, -7.07, 7.38], [-7.27, -8.23, 7.81], [-1.82, -9.05, 8.21], [-0.0, -8.31, 9.88], [-1.82, -9.18, 10.27], [-0.0, -5.59, 10.73], [0.0, -6.73, 11.19], [-1.82, -7.61, 11.55], [0.0, -6.91, 13.23], [-1.82, -7.78, 13.6], [-1.82, -8.92, 14.07], [0.0, -5.33, 14.54], [-1.82, -6.21, 14.91], [0.0, -5.51, 16.59], [-1.82, -6.39, 16.95], [-1.82, -7.52, 17.43], [-1.82, -8.66, 17.9], [-1.82, -4.81, 18.27], [-1.82, -8.84, 19.94], [-1.82, -4.99, 20.32], [-1.78, -6.13, 20.78], [-1.76, -7.27, 21.22], [-7.23, -8.17, 21.64], [-1.69, -7.36, 23.27], [-7.2, -8.39, 23.74], [-3.62, -9.13, 23.96], [-1.45, -5.71, 24.18], [-7.25, -6.47, 25.26], [-7.27, -0.45, 6.66], [-5.45, -1.2, 6.95], [-5.45, -2.35, 7.38], [-5.45, -3.5, 7.81], [-7.27, -4.33, 8.21], [-5.46, -3.59, 9.88], [-0.0, -4.46, 10.27], [-5.45, -0.86, 10.73], [-5.45, -2.0, 11.19], [0.0, -2.88, 11.55], [-5.45, -2.18, 13.23], [0.0, -3.06, 13.6], [0.0, -4.19, 14.07], [-5.45, -0.6, 14.54], [-0.0, -1.48, 14.91], [-5.45, -0.78, 16.59], [0.0, -1.66, 16.95], [0.0, -2.8, 17.43], [0.0, -3.93, 17.9], [0.0, -0.08, 18.27], [0.0, -4.11, 19.94], [-7.26, -0.26, 20.3], [-7.26, -1.39, 20.77], [-0.0, -2.52, 21.25], [-5.48, -3.39, 21.59], [-0.07, -2.61, 23.33], [-5.48, -3.47, 23.66], [-1.68, -4.55, 23.9], [-0.14, -1.12, 24.85], [-5.31, -1.66, 24.82], [-5.45, -5.18, 6.66], [-3.63, -5.93, 6.95], [-3.63, -7.07, 7.38], [-3.64, -8.23, 7.81], [-5.45, -9.05, 8.21], [-3.64, -8.31, 9.88], [-5.45, -9.18, 10.27], [-3.64, -5.59, 10.73], [-3.64, -6.73, 11.19], [-5.45, -7.61, 11.55], [-3.64, -6.91, 13.23], [-5.45, -7.78, 13.6], [-5.45, -8.92, 14.07], [-3.64, -5.33, 14.54], [-5.45, -6.21, 14.91], [-3.64, -5.51, 16.59], [-5.45, -6.39, 16.95], [-5.45, -7.52, 17.43], [-5.45, -8.66, 17.9], [-5.45, -4.81, 18.27], [-5.45, -8.84, 19.94], [-5.46, -5.0, 20.32], [-5.47, -6.11, 20.82], [-5.46, -7.23, 21.33], [-3.61, -8.05, 21.65], [-5.46, -7.34, 23.41], [-3.58, -7.9, 23.8], [-0.04, -0.0, 24.31], [-5.39, -5.43, 25.15], [-3.35, -6.22, 24.86], [-1.1, -4.26, 48.64], [-6.31, -5.2, 49.34], [-5.04, -4.5, 47.22], [-2.55, -5.16, 47.05], [-1.4, -4.44, 45.08], [-6.37, -5.24, 45.14], [-5.03, -4.5, 43.13], [-2.54, -5.15, 43.13], [-1.43, -4.44, 41.14], [-6.4, -5.25, 41.14], [-5.03, -4.5, 39.15], [-2.54, -5.15, 39.15], [-1.43, -4.44, 37.16], [-6.4, -5.25, 37.16], [-5.03, -4.5, 35.17], [-2.54, -5.15, 35.18], [-1.43, -4.44, 33.19], [-6.4, -5.25, 33.19], [-5.02, -4.49, 31.2], [-2.53, -5.13, 31.21], [-1.45, -4.42, 29.2], [-6.42, -5.25, 29.22], [-4.92, -4.56, 27.32], [-2.46, -5.08, 27.18], [-3.52, -1.1, 48.64], [-1.47, -2.05, 49.34], [-0.19, -1.35, 47.22], [-4.97, -2.01, 47.05], [-3.82, -1.29, 45.08], [-1.52, -2.09, 45.14], [-0.18, -1.35, 43.13], [-4.96, -2.0, 43.13], [-3.85, -1.29, 41.14], [-1.55, -2.1, 41.14], [-0.18, -1.35, 39.15], [-4.96, -2.0, 39.15], [-3.85, -1.29, 37.16], [-1.55, -2.1, 37.16], [-0.18, -1.35, 35.17], [-4.96, -2.0, 35.18], [-3.85, -1.29, 33.19], [-1.55, -2.1, 33.19], [-0.19, -1.38, 31.15], [-4.95, -1.99, 31.21], [-3.84, -1.36, 29.19], [-1.51, -2.07, 29.06], [-7.15, -1.14, 27.26], [-4.85, -2.05, 27.19], [-5.95, -7.41, 48.64], [-3.89, -8.36, 49.34], [-2.61, -7.65, 47.22], [-0.13, -8.31, 47.05], [-6.25, -7.59, 45.08], [-3.95, -8.39, 45.14], [-2.6, -7.65, 43.13], [-0.12, -8.3, 43.13], [-6.27, -7.6, 41.14], [-3.98, -8.4, 41.14], [-2.6, -7.65, 39.15], [-0.12, -8.3, 39.15], [-6.27, -7.6, 37.16], [-3.98, -8.4, 37.16], [-2.6, -7.65, 35.17], [-0.12, -8.3, 35.18], [-6.27, -7.6, 33.19], [-3.98, -8.4, 33.19], [-2.6, -7.64, 31.22], [-0.13, -8.33, 31.25], [-6.31, -7.57, 29.3], [-4.02, -8.46, 29.24], [-2.35, -7.47, 27.72], [-0.01, -8.13, 27.26]], "relaxed_positions_A": [[-3.64, -0.45, 6.66], [-1.81, -1.2, 6.95], [-1.82, -2.35, 7.38], [-1.82, -3.5, 7.81], [-3.63, -4.33, 8.21], [-1.82, -3.59, 9.88], [-3.64, -4.46, 10.27], [-1.82, -0.86, 10.73], [-1.82, -2.0, 11.19], [-3.64, -2.88, 11.55], [-1.82, -2.18, 13.23], [-3.64, -3.06, 13.6], [-3.64, -4.19, 14.07], [-1.82, -0.6, 14.54], [-3.64, -1.48, 14.91], [-1.82, -0.78, 16.59], [-3.64, -1.66, 16.95], [-3.64, -2.8, 17.43], [-3.64, -3.93, 17.9], [-3.64, -0.08, 18.27], [-3.64, -4.11, 19.94], [-3.64, -0.2, 20.33], [-3.66, -1.36, 20.73], [-3.68, -2.52, 21.13], [-1.84, -3.36, 21.57], [-3.66, -2.58, 23.13], [-1.92, -3.39, 23.62], [-5.44, -4.43, 24.39], [-3.65, -0.88, 24.07], [-2.09, -1.85, 24.88], [-1.82, -5.18, 6.66], [-7.27, -5.93, 6.95], [-7.27, -7.07, 7.38], [-7.27, -8.23, 7.81], [-1.82, -9.05, 8.21], [-0.0, -8.31, 9.88], [-1.82, -9.18, 10.27], [-0.0, -5.59, 10.73], [0.0, -6.73, 11.19], [-1.82, -7.61, 11.55], [0.0, -6.91, 13.23], [-1.82, -7.78, 13.6], [-1.82, -8.92, 14.07], [0.0, -5.33, 14.54], [-1.82, -6.21, 14.91], [0.0, -5.51, 16.59], [-1.82, -6.39, 16.95], [-1.82, -7.52, 17.43], [-1.82, -8.66, 17.9], [-1.82, -4.81, 18.27], [-1.82, -8.84, 19.94], [-1.82, -4.99, 20.32], [-1.78, -6.13, 20.78], [-1.75, -7.27, 21.22], [-7.23, -8.17, 21.64], [-1.67, -7.39, 23.27], [-7.2, -8.42, 23.72], [-3.62, -9.12, 23.96], [-1.43, -5.73, 24.16], [-7.24, -6.44, 25.29], [-7.27, -0.45, 6.66], [-5.45, -1.2, 6.95], [-5.45, -2.35, 7.38], [-5.45, -3.5, 7.81], [-7.27, -4.33, 8.21], [-5.46, -3.59, 9.88], [-0.0, -4.46, 10.27], [-5.45, -0.86, 10.73], [-5.45, -2.0, 11.19], [0.0, -2.88, 11.55], [-5.45, -2.18, 13.23], [0.0, -3.06, 13.6], [0.0, -4.19, 14.07], [-5.45, -0.6, 14.54], [0.0, -1.48, 14.91], [-5.45, -0.78, 16.59], [0.0, -1.66, 16.95], [0.0, -2.8, 17.43], [0.0, -3.93, 17.9], [0.0, -0.08, 18.27], [0.0, -4.11, 19.94], [-7.26, -0.26, 20.3], [-7.27, -1.39, 20.77], [-0.01, -2.52, 21.25], [-5.48, -3.4, 21.6], [-0.07, -2.61, 23.35], [-5.48, -3.45, 23.66], [-1.67, -4.57, 23.89], [-0.14, -1.14, 24.85], [-5.32, -1.65, 24.8], [-5.45, -5.18, 6.66], [-3.63, -5.93, 6.95], [-3.63, -7.07, 7.38], [-3.64, -8.23, 7.81], [-5.45, -9.05, 8.21], [-3.64, -8.31, 9.88], [-5.45, -9.18, 10.27], [-3.64, -5.59, 10.73], [-3.64, -6.73, 11.19], [-5.45, -7.61, 11.55], [-3.64, -6.91, 13.23], [-5.45, -7.78, 13.6], [-5.45, -8.92, 14.07], [-3.64, -5.33, 14.54], [-5.45, -6.21, 14.91], [-3.64, -5.51, 16.59], [-5.45, -6.39, 16.95], [-5.45, -7.52, 17.43], [-5.45, -8.66, 17.9], [-5.45, -4.81, 18.27], [-5.45, -8.84, 19.94], [-5.46, -5.0, 20.31], [-5.47, -6.11, 20.82], [-5.47, -7.23, 21.33], [-3.62, -8.03, 21.65], [-5.48, -7.33, 23.42], [-3.59, -7.9, 23.81], [-0.04, -0.03, 24.29], [-5.39, -5.41, 25.14], [-3.35, -6.21, 24.86], [-1.09, -4.27, 48.64], [-6.31, -5.22, 49.34], [-5.03, -4.51, 47.22], [-2.54, -5.17, 47.05], [-1.39, -4.45, 45.08], [-6.36, -5.25, 45.15], [-5.02, -4.51, 43.13], [-2.53, -5.16, 43.13], [-1.42, -4.46, 41.14], [-6.39, -5.26, 41.14], [-5.02, -4.51, 39.15], [-2.53, -5.16, 39.15], [-1.42, -4.46, 37.16], [-6.39, -5.26, 37.16], [-5.02, -4.51, 35.17], [-2.53, -5.16, 35.18], [-1.42, -4.46, 33.19], [-6.39, -5.26, 33.19], [-5.02, -4.49, 31.19], [-2.53, -5.14, 31.2], [-1.45, -4.44, 29.19], [-6.42, -5.25, 29.21], [-4.91, -4.55, 27.32], [-2.46, -5.08, 27.16], [-3.52, -1.12, 48.64], [-1.46, -2.06, 49.34], [-0.18, -1.36, 47.22], [-4.97, -2.02, 47.05], [-3.82, -1.3, 45.08], [-1.52, -2.1, 45.15], [-0.17, -1.36, 43.13], [-4.96, -2.01, 43.13], [-3.84, -1.3, 41.14], [-1.55, -2.11, 41.14], [-0.17, -1.36, 39.15], [-4.96, -2.01, 39.15], [-3.84, -1.3, 37.16], [-1.55, -2.11, 37.16], [-0.17, -1.36, 35.17], [-4.96, -2.01, 35.18], [-3.84, -1.3, 33.19], [-1.55, -2.11, 33.19], [-0.19, -1.39, 31.14], [-4.95, -2.0, 31.2], [-3.85, -1.38, 29.19], [-1.52, -2.08, 29.06], [-7.16, -1.14, 27.27], [-4.83, -2.04, 27.17], [-5.94, -7.42, 48.64], [-3.88, -8.37, 49.34], [-2.61, -7.66, 47.22], [-0.12, -8.32, 47.05], [-6.24, -7.61, 45.08], [-3.94, -8.41, 45.15], [-2.6, -7.66, 43.13], [-0.11, -8.31, 43.13], [-6.27, -7.61, 41.14], [-3.97, -8.41, 41.14], [-2.6, -7.66, 39.15], [-0.11, -8.31, 39.15], [-6.27, -7.61, 37.16], [-3.97, -8.41, 37.16], [-2.6, -7.66, 35.17], [-0.11, -8.31, 35.18], [-6.27, -7.61, 33.19], [-3.97, -8.41, 33.19], [-2.6, -7.65, 31.22], [-0.13, -8.33, 31.24], [-6.31, -7.58, 29.29], [-4.03, -8.47, 29.24], [-2.35, -7.48, 27.73], [-0.0, -8.11, 27.24]], "largest_force_eV_per_A": 0.072}, "run_times": ["structure search with the learned potential PET-MAD and D3 (192 atoms): 752 s on 16 vCPUs (AMD EPYC).", "r²SCAN+rVV10 potentials and edges of a bulk crystal in our DFT code, 2 runs (4 to 5 atoms): 3 to 5 s each on 16 vCPUs (AMD EPYC).", "HSE06 band edges of a bulk crystal in our DFT code, 2 runs (4 to 5 atoms): 5 to 8 s each on 16 vCPUs (AMD EPYC).", "r²SCAN+rVV10 relaxation of a slab in our DFT code, 5 runs (72 to 192 atoms): 33 to 335 s each on 16 vCPUs (AMD EPYC).", "r²SCAN+rVV10 single point of a slab in our DFT code, 5 runs (72 to 192 atoms): 20 to 130 s each on 16 vCPUs (AMD EPYC)."]}